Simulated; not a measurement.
{"material": "Pna2₁ CdP₂(100) on P-43m Cu₃VS₄(100)", "family": "junctions of semiconductors and insulators", "design": {"substrate": "Cu3VS4", "film": "CdP2", "fit": 1}, "method": "One abrupt interface between two stoichiometric slabs in vacuum, at 0 K, with the film strained to the substrate. Indices are on the axes of each space group's standard setting. Each crystal was relaxed beforehand in r²SCAN+rVV10 in VASP. The learned potential PET-MAD ranked its faces and endings, and with D3 chose the arrangement, and but for magnetic metals and some other magnets set the film's thinning and inner displacements and each slab's far face, which DFT holds as they are. r²SCAN+rVV10 in our DFT code (PAW, 480 eV, dipole correction) relaxed up to 6 Å on each side of the interface, and the same atoms of each slab alone, for up to three pairs of endings. The values are those of the pair with the highest work of separation less the cost of its two cuts, which is the potential's less what the bare slabs gain in DFT. That pair's bare substrate is then looked up in a table, made once beforehand, of the slabs that this library's calculations relaxed for the same cut of that face. The lowest in the same cell and on the same k-mesh is taken, unless one on another mesh, or in a smaller cell that tiles this one, is clearly lower. Any with more paired anions is passed over. The table's slab is run as it stands, in this cell and on this k-mesh, and here it's 0.25 J/m² lower than the search's own. So the work of separation, the substrate's bare levels and the dipole are that slab's. The bare film is the search's own, and may not be its lowest. The field that carries the joined cell's band edges to the interface is still fitted with the search's own slab. Band edges are those of the unstrained bulk crystals in HSE06, plus any spin–orbit shift, lined up by the atoms' potentials in each slab's middle, and followed to the interface along any field there. The spin–orbit shifts of Cu₃VS₄ and CdP₂ are from r²SCAN in VASP.", "check_against_measurements": {"summary": "The valence offsets were compared with published measurements on 103 pairs, whatever face was measured, and the conduction offsets on 40, many of them derived from measured gaps. They were 0.91 and 0.93 eV off (root mean square). Half of the valence offsets were within 0.38 eV, but 19 missed by over 1 eV, and the worst by 3.9 eV. Sorted afterwards, those with a face that is said to be made neutral by a partly filled plane, or with a warning of a field, did no better than predicting no change, and those with a gap of over 6 eV were about 1.2 eV off. The work and the dipole are unchecked. About a fifth of the library was added after this comparison: most of its magnets, ordered alloys and semimetals, every crystal of over 24 atoms, and those with Pr, Nd or a noble gas.", "properties": {"valence offset": {"bar": "missed, with a mean error in a change of 0.92 eV, against a bar of 0.35 and 1.76 for predicting no change", "least_change_taken_as_resolved": "0.95 eV"}, "conduction offset": {"bar": "missed, with a mean error in a change of 0.70 eV, against a bar of 0.35 and 1.42 for predicting no change", "least_change_taken_as_resolved": "0.95 eV"}}}, "warnings": ["Nothing tests how far the two crystals would react in time, or whether this interface could be grown. Other faces, endings or oxygen contents can give very different values."], "caution": "Some of these results are doubtful; see the notes after them.", "substrate": {"formula": "Cu3VS4", "space_group": "P-43m", "lattice_lengths_A": [5.342, 5.342, 5.342], "face": "(100)", "cells_in_the_ending": 2, "outer_planes_before_relaxing": "Cu, S₄ at 1.4 Å, Cu₄V₂ at 2.7 Å", "on_the_relaxed_bare_face": "each element's outermost atom lies at a depth of 0.0 Å for S, 1.2 Å for Cu and 1.3 Å for V", "hse06_gap_eV": 2.0, "r2scan_rvv10_gap_without_spin_orbit_coupling_eV": 1.19, "spin_orbit_coupling_included": true, "bare_ionisation_energy_eV": 6.42, "bare_electron_affinity_eV": 4.42}, "film": {"formula": "CdP2", "space_group": "Pna2_1", "lattice_lengths_A": [9.919, 5.402, 5.17], "face": "(100)", "cells_in_the_ending": 1, "outer_planes_before_relaxing": "Cd, P at 0.3 Å, P₂ at 1.5 Å, P at 2.7 Å", "on_the_relaxed_bare_face": "each element's outermost atom lies at a depth of 0.0 Å for P and 0.3 Å for Cd", "note": "The lattice lengths are the unstrained crystal's, and the bare levels the strained film's.", "hse06_gap_eV": 2.1, "r2scan_rvv10_gap_without_spin_orbit_coupling_eV": 1.6, "spin_orbit_coupling_included": true, "bare_ionisation_energy_eV": 5.07, "bare_electron_affinity_eV": 2.97}, "fit": "2 cells of CdP₂(100) on 2 of Cu₃VS₄(100), with [01-1] along [011], in 57.1 Å² and 128 atoms; the film is strained by +3.3% and −1.1% in the plane and −0.8% along its normal", "values": {"valence_offset_eV": 0.35, "conduction_offset_eV": 0.44, "work_of_separation_J_per_m2": 0.64, "shortest_distance_across_A": 2.17, "interface_dipole_eV": -1.0, "alignment": "staggered (type II), with the lower conduction edge in Cu₃VS₄ and the higher valence edge in CdP₂"}, "standard_errors": {}, "definitions": {"valence_offset_eV": "The film's valence edge less the substrate's.", "conduction_offset_eV": "The film's conduction edge less the substrate's.", "work_of_separation_J_per_m2": "The energy to part the interface into two relaxed slabs, with the film still strained.", "shortest_distance_across_A": "The shortest distance between an atom of the substrate and one of the film.", "interface_dipole_eV": "How far joining raises the film's levels against the substrate's, from where a common vacuum level puts them."}, "search": ["the learned potential PET-MAD, with D3's dispersion, relaxed 32 placings, and has a work of separation of 0.94 J/m² for this one, against its own bare slabs", "Cu₃VS₄(100) is made neutral by a partly filled outer plane, and ends, before relaxing and in 2 cells of its face, in Cu, S₄ at 1.4 Å, Cu₄V₂ at 2.7 Å", "CdP₂ ends, before relaxing and in one cell of its face, in Cd, P at 0.3 Å, P₂ at 1.5 Å, P at 2.7 Å"], "other_endings": [], "bonding": "shortest distance across 2.17 Å (P–Cu, the film's atom first); contacts within 1.17 times their covalent radii and 0.7 Å of both atoms' shortest: P–Cu 1.8 per nm² at 2.17 Å", "structure": {"cell_A": [[5.342, 5.342, 0.0], [-5.342, 5.342, 0.0], [0.0, 0.0, 60.48]], "symbols": "Cu S S S S Cu Cu V Cu Cu V S S S S Cu Cu S S S S Cu Cu V Cu Cu V S S S S Cu Cu S S S S Cu Cu V Cu Cu V S S S S Cu Cu S S S S Cu Cu V Cu Cu V S S S S Cu Cu S S S S Cu Cu V Cu Cu V S S S S Cu Cd P P P P Cd Cd P P P P Cd Cd P P P P Cd Cd P P P P Cd Cd P P P P Cd Cd P P P P Cd Cd P P P P Cd Cd P P P P Cd", "substrate_atoms": 80, "positions_from_the_learned_potential_A": [[2.66, 2.67, 7.77], [-1.38, 9.3, 8.94], [1.37, 1.37, 8.94], [-1.42, 3.92, 8.91], [1.41, 6.75, 8.91], [0.0, 7.97, 10.2], [2.63, 5.35, 10.2], [-2.67, 8.01, 10.25], [-0.01, 2.7, 10.2], [-2.64, 5.33, 10.2], [2.67, 8.01, 10.15], [1.4, 3.94, 11.5], [-1.41, 6.74, 11.5], [1.4, 9.28, 11.46], [3.94, 6.74, 11.46], [2.67, 2.67, 12.9], [-2.67, 2.67, 12.86], [3.95, 3.95, 14.28], [1.4, 1.4, 14.28], [-1.4, 3.95, 14.28], [1.4, 6.74, 14.28], [-0.0, 8.01, 15.55], [2.67, 5.34, 15.55], [2.67, 2.67, 15.55], [0.0, 2.67, 15.55], [-2.67, 5.34, 15.55], [-2.67, 2.67, 15.55], [1.4, 3.95, 16.83], [-1.4, 6.74, 16.83], [-3.95, 3.95, 16.83], [3.95, 6.74, 16.83], [2.67, 2.67, 18.22], [-2.67, 2.67, 18.22], [3.95, 3.95, 19.62], [1.4, 1.4, 19.62], [-1.4, 3.95, 19.62], [1.4, 6.74, 19.62], [-0.0, 8.01, 20.89], [2.67, 5.34, 20.89], [2.67, 2.67, 20.89], [0.0, 2.67, 20.89], [-2.67, 5.34, 20.89], [-2.67, 2.67, 20.89], [1.4, 3.95, 22.17], [-1.4, 6.74, 22.17], [-3.95, 3.95, 22.17], [3.95, 6.74, 22.17], [2.67, 2.67, 23.57], [-2.67, 2.67, 23.57], [3.95, 3.95, 24.96], [1.4, 1.4, 24.96], [-1.4, 3.95, 24.96], [1.4, 6.74, 24.96], [-0.0, 8.01, 26.24], [2.67, 5.34, 26.24], [2.67, 2.67, 26.24], [0.0, 2.67, 26.24], [-2.67, 5.34, 26.24], [-2.67, 2.67, 26.24], [1.4, 3.95, 27.51], [-1.4, 6.74, 27.51], [-3.95, 3.95, 27.51], [3.95, 6.74, 27.51], [2.69, 2.69, 28.93], [2.67, 8.01, 28.89], [-1.38, 9.29, 30.35], [1.42, 1.43, 30.35], [-1.39, 3.95, 30.26], [1.39, 6.74, 30.28], [0.01, 7.98, 31.6], [2.65, 5.35, 31.57], [-2.65, 8.03, 31.65], [0.02, 2.74, 31.59], [-2.6, 5.36, 31.56], [-2.66, 2.67, 31.51], [1.42, 3.98, 32.89], [-1.4, 6.75, 32.9], [-3.93, 3.98, 32.82], [-1.37, 1.4, 32.82], [-2.28, 3.07, 34.01], [-1.99, 8.34, 52.42], [-3.82, 6.59, 52.71], [0.2, 2.36, 51.39], [2.52, 5.14, 51.33], [1.02, 4.06, 50.19], [-0.79, 5.87, 49.85], [1.86, 3.21, 47.97], [-1.66, 6.72, 47.63], [-0.12, 2.4, 46.49], [2.81, 5.07, 46.43], [-1.02, 4.03, 45.29], [0.81, 5.87, 44.96], [-1.87, 8.55, 43.04], [-3.69, 6.71, 42.7], [0.13, 2.41, 41.57], [2.55, 5.07, 41.51], [1.02, 4.05, 40.37], [-0.81, 5.88, 40.03], [1.89, 3.22, 38.13], [-1.61, 6.77, 37.81], [-0.12, 2.41, 36.72], [2.85, 5.06, 36.58], [-1.08, 4.0, 35.55], [0.78, 5.75, 35.18], [-1.99, 3.0, 52.42], [1.52, 6.59, 52.71], [0.2, 7.7, 51.39], [-2.82, 5.14, 51.33], [1.02, 9.4, 50.19], [4.55, 5.87, 49.85], [1.86, 8.55, 47.97], [3.68, 6.72, 47.63], [-0.12, 7.74, 46.49], [-2.54, 5.07, 46.43], [-1.02, 9.38, 45.29], [-4.53, 5.87, 44.96], [-1.87, 3.21, 43.04], [1.65, 6.71, 42.7], [0.13, 7.75, 41.57], [-2.79, 5.07, 41.51], [1.02, 9.4, 40.37], [4.54, 5.88, 40.03], [1.84, 8.53, 38.13], [3.67, 6.71, 37.82], [-0.11, 7.78, 36.59], [-2.53, 5.11, 36.68], [-1.14, 9.3, 35.32], [-4.63, 5.71, 35.32]], "relaxed_positions_A": [[2.66, 2.67, 7.77], [-1.38, 9.3, 8.94], [1.37, 1.37, 8.94], [-1.42, 3.92, 8.91], [1.41, 6.75, 8.91], [0.0, 7.97, 10.2], [2.63, 5.35, 10.2], [-2.67, 8.01, 10.25], [-0.01, 2.7, 10.2], [-2.64, 5.33, 10.2], [2.67, 8.01, 10.15], [1.4, 3.94, 11.5], [-1.41, 6.74, 11.5], [1.4, 9.28, 11.46], [3.94, 6.74, 11.46], [2.67, 2.67, 12.9], [-2.67, 2.67, 12.86], [3.95, 3.95, 14.28], [1.4, 1.4, 14.28], [-1.4, 3.95, 14.28], [1.4, 6.74, 14.28], [0.0, 8.01, 15.55], [2.67, 5.34, 15.55], [2.67, 2.67, 15.55], [0.0, 2.67, 15.55], [-2.67, 5.34, 15.55], [-2.67, 2.67, 15.55], [1.4, 3.95, 16.83], [-1.4, 6.74, 16.83], [-3.95, 3.95, 16.83], [3.95, 6.74, 16.83], [2.67, 2.67, 18.22], [-2.67, 2.67, 18.22], [3.95, 3.95, 19.62], [1.4, 1.4, 19.62], [-1.4, 3.95, 19.62], [1.4, 6.74, 19.62], [0.0, 8.01, 20.89], [2.67, 5.34, 20.89], [2.67, 2.67, 20.89], [0.0, 2.67, 20.89], [-2.67, 5.34, 20.89], [-2.67, 2.67, 20.89], [1.4, 3.95, 22.17], [-1.4, 6.74, 22.17], [-3.95, 3.95, 22.17], [3.95, 6.74, 22.17], [2.67, 2.67, 23.57], [-2.67, 2.67, 23.57], [3.95, 3.95, 24.96], [1.4, 1.4, 24.96], [-1.4, 3.95, 24.96], [1.4, 6.74, 24.96], [0.0, 8.01, 26.24], [2.67, 5.34, 26.24], [2.67, 2.67, 26.24], [0.0, 2.67, 26.24], [-2.67, 5.34, 26.24], [-2.67, 2.67, 26.24], [1.4, 3.95, 27.51], [-1.4, 6.74, 27.51], [-3.95, 3.95, 27.51], [3.95, 6.74, 27.51], [2.68, 2.68, 28.92], [2.65, 7.99, 28.88], [-1.39, 9.27, 30.34], [1.41, 1.4, 30.32], [-1.4, 3.92, 30.25], [1.38, 6.7, 30.27], [-0.0, 7.95, 31.59], [2.64, 5.32, 31.58], [-2.66, 8.0, 31.63], [0.02, 2.72, 31.55], [-2.61, 5.34, 31.55], [-2.68, 2.65, 31.51], [1.4, 3.93, 32.87], [-1.41, 6.73, 32.88], [-3.92, 3.94, 32.81], [-1.38, 1.4, 32.81], [-2.29, 3.04, 34.02], [-1.94, 8.36, 52.5], [-3.77, 6.61, 52.78], [0.25, 2.38, 51.46], [2.57, 5.16, 51.4], [1.07, 4.08, 50.27], [-0.75, 5.88, 49.92], [1.91, 3.22, 48.04], [-1.61, 6.74, 47.7], [-0.07, 2.41, 46.57], [2.86, 5.09, 46.5], [-0.97, 4.05, 45.37], [0.86, 5.89, 45.03], [-1.82, 8.57, 43.12], [-3.64, 6.73, 42.78], [0.18, 2.42, 41.64], [2.6, 5.09, 41.58], [1.07, 4.07, 40.44], [-0.76, 5.9, 40.1], [1.94, 3.27, 38.19], [-1.55, 6.8, 37.86], [-0.11, 2.49, 36.79], [2.85, 5.11, 36.61], [-1.11, 4.03, 35.55], [0.76, 5.8, 35.28], [-1.94, 3.02, 52.5], [1.57, 6.61, 52.78], [0.25, 7.72, 51.46], [-2.77, 5.16, 51.4], [1.07, 9.42, 50.27], [4.6, 5.88, 49.92], [1.91, 8.56, 48.04], [3.73, 6.74, 47.7], [-0.07, 7.76, 46.57], [-2.49, 5.09, 46.5], [-0.97, 9.39, 45.37], [-4.49, 5.89, 45.03], [-1.82, 3.22, 43.12], [1.7, 6.73, 42.78], [0.18, 7.76, 41.64], [-2.74, 5.09, 41.58], [1.07, 9.41, 40.44], [4.58, 5.9, 40.1], [1.87, 8.57, 38.18], [3.7, 6.74, 37.88], [-0.1, 7.87, 36.61], [-2.53, 5.17, 36.74], [-1.16, 9.34, 35.31], [-4.65, 5.77, 35.43]], "largest_force_eV_per_A": 0.01}, "notes_on_the_results": {"warnings": ["Cu₃VS₄'s bare levels, and so the dipole, are those of its partly filled plane, and may be far from a real surface's. So may the line-up, where the crystals hardly bond.", "Alone, the slab of Cu₃VS₄ has rearranged, moving an atom of Cu by 3.8 Å. Its bare levels are that slab's, and the work is measured against it.", "The method joins the film to the table's slab again only where under 0.5 J/m² of work is left, so this joined cell is the search's own, and may not be the lowest. A lower one would have a higher work, and could have another line-up and dipole.", "The comparison with measurements had each search's own bare slabs and joined cell, so it doesn't test a work that is found this way."]}, "run_times": ["structure search with the learned potential PET-MAD and D3 (128 atoms): 220 s on 16 vCPUs (AMD EPYC).", "r²SCAN+rVV10 potentials and edges of a bulk crystal in our DFT code, 2 runs (8 to 12 atoms): 7 to 8 s each on 16 vCPUs (AMD EPYC).", "HSE06 band edges of a bulk crystal in our DFT code, 2 runs (8 to 12 atoms): 13 s each on 16 vCPUs (AMD EPYC).", "r²SCAN+rVV10 relaxation of a slab in our DFT code, 3 runs (48 to 128 atoms): 26 to 214 s each on 16 vCPUs (AMD EPYC).", "r²SCAN+rVV10 single point of a slab in our DFT code, 3 runs (48 to 128 atoms): 25 to 333 s each on 16 vCPUs (AMD EPYC, Intel Xeon).", "r²SCAN+rVV10 single point of the table's slab in our DFT code (80 atoms): 148 s on 16 vCPUs (Intel Xeon).", "HSE06 band edges of Cu₃VS₄, at listed points and over the zone, in our DFT code (8 atoms): 15 s on 16 vCPUs (Intel Xeon).", "HSE06 band edges of CdP₂, at listed points and over the zone, in our DFT code (12 atoms): 26 s on 16 vCPUs (AMD EPYC)."]}